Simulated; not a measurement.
{"reaction": "Sc(Me-amd)Cp2 + AlH3 → ScHCp2 + AlH2(Me-amd)", "what": "Exchange of ligands in the gas: Me-amd on Sc changes places with H on the Al of AlH3.", "abbreviations": {"Me-amd": "N,N'-dimethylacetamidinate, C4H9N2", "Cp": "cyclopentadienyl, C5H5"}, "about": "One reaction of two uncharged molecules in the gas. The first is a precursor for atomic layer or chemical vapour deposition, a fragment of one or the product of its earlier exchanges, and the other a co-reactant, etchant, by-product or radical that it may meet. Such reactions run where doses overlap, and are only analogues of those on a surface. The reaction was listed by rule, so the same pair may react faster in another way, and its molecules may never have been made. Each is taken as a monomer, though some, such as BH3 and many of Al's, dimerise. Formulas show which atoms are joined, and no multiple bonds.", "method": {"program": "PySCF 2.15.1, in Gaussian basis sets with density fitting. Elements beyond Kr have scalar-relativistic core potentials, and lighter ones no relativity.", "search": "The learned potential OrbMol-v2 searched each molecule's shapes, conformers and spins. It sought the path from random guesses with the bonds half made, and by drawing the free molecules together, and followed each saddle down on both sides. Isomers of one complex are taken to interconvert freely.", "structures": "The lowest few forms of each molecule and the lowest path's saddles were relaxed in ωB97X-D3(BJ), in def2-TZVP with def2-SVP on C and H. So were that path's intermediates, and the reactants' complex and the deepest one where the potential binds them by over 34 kJ/mol, in one whole spin. That functional also gave the harmonic vibrations (by finite differences), the dipoles, the Mayer bond orders and the Hirshfeld charges, whose free atoms are spherical, spin-restricted Hartree–Fock ones.", "energies": "Single points on those structures in def2-TZVPD, with no counterpoise correction. ωB97M-V is the main method, and each molecule has the spin that is lowest in it. Open shells are unrestricted, and so is a singlet saddle, pair's complex or molecule with a partly filled d shell, where ωB97X-D3(BJ) finds that lower. Those states were tested for stability only in that functional, from which the others start. The d⁰ molecules of Cr, Ru and Os were tested too, unless a doubt says otherwise, but are taken as open shells only where all four functionals prefer that by 8 kJ/mol or more, since exact exchange favours it. Other singlet molecules are restricted and untested. r²SCAN has no exact exchange, and usually puts barriers too low. Spin–orbit coupling is left out, but for the levels of free O, OH and halogen atoms, which are from separate first-order PBE0 runs in our DFT code.", "thermal_terms": "Ideal gases at 1 bar, of rigid rotors with unscaled harmonic vibrations, each in one conformer. The entropy of modes under about 100 cm⁻¹ is damped by Grimme's formula. All the methods share these terms.", "rates": "Transition-state theory from the free reactants over each saddle, with Eckart's tunnelling. That is in series with their meeting, as hard spheres 5 Å across, and with the products' parting, by detailed balance with such a meeting (or for a single product, with its falling apart at kT/h). They're forward rates, in the limit of high pressure, with any complex in a steady state. An error of 10 kJ/mol changes one eightfold at 300 °C. The shared entropies' error can be tenfold too, and isn't in the spread."}, "known_errors": ["Against measurements on small molecules, ωB97M-V missed three of our five marks. Its reaction enthalpies are off by 7 kJ/mol on average (8%) in 27 cases with no transition metal, which passed, and by 20 (24%) in 14 with one, which missed. Its 16 rates of abstraction are off threefold on average, which passed. Its 12 other rates are off twentyfold, and their changes between like cases by 106%, which missed. The worst are its only two of transition metals: Ti(NMe2)4 with NH3 is ten million times too slow, for no known reason, and Fe(CO)4 with H2, which changes spin, 20,000 times too fast. Its 20 activation energies are off by 7 kJ/mol (42%), which missed. In that order CCSD(T), which lacks that Ti case, is off by 6%, 16%, elevenfold, eightfold and 21%. Four more cases have no calculated rate. Nearly all the rates are of silanes and germanes, and none is of Mo, W, Ru, Rh or Ir, nor of an exchange between centres, a silylation, an addition to an oxo or a transfer of O.", "In 47 random cases with a rate, most of them small, a separate search from other random starts gave one over ten times higher in 1 (2%), by 300,000 times, and over ten times lower in 2.", "DFT refines only the potential's lowest saddle for a stage, unless that fails. "], "molecules": {"Sc(Me-amd)Cp2": {"spin": "singlet", "reacting_bonds": ["Sc–N 2.18 Å, order 0.58; summed over that group's 2 donor atoms, 1.16"], "charges_e": ["Sc +0.42"], "dipole_D": 2.59, "symmetry_number": 1}, "AlH3": {"spin": "singlet", "reacting_bonds": ["Al–H 1.59 Å, order 0.95"], "charges_e": ["Al +0.49"], "dipole_D": 0.0, "symmetry_number": 6}, "ScHCp2": {"spin": "singlet", "reacting_bonds": ["Sc–H 1.82 Å, order 0.96"], "charges_e": ["Sc +0.40"], "dipole_D": 1.98, "symmetry_number": 2}, "AlH2(Me-amd)": {"spin": "singlet", "reacting_bonds": ["Al–N 1.93 Å, order 0.66; summed over that group's 2 donor atoms, 1.31"], "charges_e": ["Al +0.39"], "dipole_D": 4.77, "symmetry_number": 2}}, "reaction_enthalpy_at_298_K_kJ_mol": {"ωB97M-V": 1.9, "PW6B95-D3(BJ)": 0.7, "PBE0-D3(BJ)": -1.1, "r²SCAN-D4": 1.2, "range": "3.0 kJ/mol, of values near zero", "signs": "too near zero to tell"}, "of_which_zero_point_kJ_mol": 4.5, "ωB97M-V_reaction_free_energy_at_1_bar_kJ_mol": {"100 °C": -6.2, "200 °C": -9.1, "300 °C": -12.0, "400 °C": -15.1}, "paths": [{"whole_spin": "singlet", "tries": 100, "path": "The lowest found. A lower one may exist.", "stages": [{"no_saddle_in_DFT": "On the potential the free reactants can fall together into an intermediate with both the old and the new bonds with no barrier. ωB97X-D3(BJ) single points at 23 places on that approach, from +6 to -178 kJ/mol over those molecules in their lowest spins, rise by 6 kJ/mol, so there may be a barrier of up to about that, but a search from their top found no saddle of this reaction."}, {"no_saddle_in_DFT": "On the potential the free products can fall together into an intermediate with both the old and the new bonds with no barrier. ωB97X-D3(BJ) single points at 24 places on that approach, from +7 to -183 kJ/mol over those molecules in their lowest spins, rise by 5 kJ/mol, so there may be a barrier of up to about that, but a search from their top found no saddle of this reaction."}], "lowest_complexes_found": [{"what": "an intermediate with both the old and the new bonds", "enthalpy_over_the_free_reactants_at_298_K_kJ_mol": {"ωB97M-V": -152.0, "PW6B95-D3(BJ)": -159.2, "PBE0-D3(BJ)": -158.2, "r²SCAN-D4": -157.6, "range": "7.2 kJ/mol, 5% of their mean size", "signs": "agree"}, "entropy_at_298_K_J_mol_K": -184.2, "parting": ["Sc–N 2.22 Å, order 0.53", "Al–H 1.65 Å, order 0.53"], "forming": ["Sc–H 1.92 Å, order 0.43", "Al–N 1.91 Å, order 0.74"], "other_bonds_between_the_two": ["Sc–Al 3.17 Å, order 0.23"], "charge_on_the_first_reactants_atoms_e": 0.19}, {"what": "the reactants' complex", "enthalpy_over_the_free_reactants_at_298_K_kJ_mol": {"ωB97M-V": -107.3, "PW6B95-D3(BJ)": -109.4, "PBE0-D3(BJ)": -104.4, "r²SCAN-D4": -102.1, "range": "7.3 kJ/mol, 7% of their mean size", "signs": "agree"}, "entropy_at_298_K_J_mol_K": -191.9, "parting": ["Sc–N 2.21 Å, order 0.52; summed over that group's 2 donor atoms, 0.92", "Al–H 1.60 Å, order 0.94"], "forming": ["Sc–H 3.88 Å, order 0.00", "Al–N 2.04 Å, order 0.49"], "charge_on_the_first_reactants_atoms_e": 0.33}]}], "rates": {"no_saddle": "The methods enter only by the reaction's free energy, so their agreement says nothing of the rate's error.", "°C": [100, 200, 300, 400], "log10_rate_constant_cm3_per_molecule_and_s": {"ωB97M-V": [-9.5, -9.4, -9.3, -9.3], "PW6B95-D3(BJ)": [-9.4, -9.4, -9.3, -9.3], "PBE0-D3(BJ)": [-9.4, -9.4, -9.3, -9.3], "r²SCAN-D4": [-9.4, -9.4, -9.3, -9.3], "range": [0.1, 0.0, 0.0, 0.0]}, "ωB97M-V_log10_chance_per_collision": [-0.1, -0.1, -0.1, 0.0], "ωB97M-V_limited_at_300_°C_by": "the reactants' meeting, so this is only a ceiling, and the need to line up can make the real rate far lower"}, "doubts": ["Some of these results are doubtful; see the notes after them."], "notes_on_the_results": {"doubts": ["A stage of the singlet path has no saddle in DFT, and its rate takes that stage to be no bottleneck.", "At 100 °C and 1 bar a complex's free energy in ωB97M-V is 77 kJ/mol under both the free reactants' and the products'. So once collisions have cooled it the pair can be held there, and the products may come far more slowly than this rate, which counts only free reactants."]}, "run_times": ["search over shapes, conformers and spins, with the learned potential OrbMol-v2 (36 atoms): 373 s on 16 vCPUs (AMD EPYC).", "ωB97X-D3(BJ) relaxations and vibrations, and single points in four functionals, in PySCF (36 atoms): 10,709 s on 16 vCPUs (AMD EPYC).", "search over shapes, conformers and spins, with the learned potential OrbMol-v2, 3 runs (4 to 22 atoms): 13 to 125 s each on 4 vCPUs (AMD EPYC, Intel Xeon).", "ωB97X-D3(BJ) relaxations and vibrations, and single points in four functionals, in PySCF (4 atoms): 15 s on 4 vCPUs (AMD EPYC).", "ωB97X-D3(BJ) relaxations and vibrations, and single points in four functionals, in PySCF, 2 runs (18 to 22 atoms): 663 to 1,483 s each on 8 vCPUs (AMD EPYC, Intel Xeon).", "search for a reaction's path, with the learned potential OrbMol-v2 (40 atoms): 2,428 s on 16 vCPUs (AMD EPYC).", "ωB97X-D3(BJ) single points along a path, and a saddle search from its top, in PySCF, 2 runs (40 atoms): 26,921 to 33,284 s each on 32 vCPUs (AMD EPYC).", "ωB97X-D3(BJ) relaxation of a complex, its vibrations, and single points in four functionals, in PySCF, 2 runs (40 atoms): 13,863 to 19,461 s each on 32 vCPUs (AMD EPYC)."]}